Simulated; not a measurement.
{"series": "Selective deposition: each precursor on a layer of phenol on bare Mo(110)", "what_changes": "the precursor", "about": "These values are gathered from the members' own records, and the series may have further members that aren't given here. A pair of members is compared in the methods that have both. The methods disagree on it if two put it in opposite orders, each by more than any stated margin, and it's otherwise too close to tell if one is within that margin. Signs are counted likewise. A percentage is null where the mean size is within the margin. Agreement between methods doesn't show that they're right.", "quantities": [{"quantity": "the whole precursor's adsorption energy on the full layer, in eV", "methods_and_checks": ["Plane-wave PAW DFT on slabs in the DFT code. Learned potentials proposed the structures, r²SCAN+rVV10 converged them, and any other method is a single point on those. Energies have no zero-point terms. Each member has the fastest of its searched reactions, by transition-state theory at 250 °C and 10 Pa, so the sort can change along the series. A product can fall back until its by-product leaves, or until a further step uses it up, which is assumed to take a second. An H atom that splits off an arriving molecule on a metal is assumed not to return. The layer is one packing in a small periodic cell, on an ideal slab, and a missing molecule repeats in every cell. A real layer has a range of gaps, and boundaries and dirt, and can spread aside to make room. A co-reactant can also change it, as by hydrolysing a silane's remaining ligands. So these numbers don't say whether a real film grows. No barrier in a layer has been checked against a measurement. Forty cases on layers were searched again, from another seed and with twice the effort. In r²SCAN+rVV10, 76 bound states moved by 0.06 eV on average (5% of the binding), and three were lower by 0.2 to 0.9 eV. 126 reactions' tops moved by 0.15 eV (13% of their mean distance from the gas's level): 12 were lower by 0.2 to 1.3 eV, and 14 higher by 0.2 to 1.0. So the fastest rate at 250 °C moved over a hundredfold on 17 of 75 faces. Both searches share their potentials and their rules for sites, and can miss the same path. These are calculated steps on ideal slabs, and no forecast of whether or where a film grows, even where the methods agree. A rule that we built on such steps called 22 of 50 published cases of selective deposition rightly (44%), where always saying “no selectivity” gets 25."], "members": [{"member": "MoCl₅ [molybdenum pentachloride]", "note": "It's held by a transfer of charge, with no bond, and so this depends on its coverage.", "r²SCAN+rVV10": -1.66, "rev-vdW-DF2": -1.24, "optB88-vdW": -1.43}, {"member": "MoO₂Cl₂ [dichlorodioxomolybdenum]", "r²SCAN+rVV10": -1.08, "rev-vdW-DF2": -0.62, "optB88-vdW": -0.68}], "agreement": {"margin": 0.1, "all methods": {"on_each_member's_sign": {"agree": 2, "disagree": 0}, "on_each_pair's_order": {"agree": 1, "disagree": 0}}, "rev-vdW-DF2 against r²SCAN+rVV10": {"on_each_member's_sign": {"agree": 2, "disagree": 0}, "on_each_pair's_order": {"agree": 1, "disagree": 0}, "mean_difference": 0.44, "mean_absolute_difference_as_percent_of_the_mean_size": 32.1, "mean_absolute_difference_in_changes_between_members_as_percent_of_their_mean_size": 6.9}, "optB88-vdW against r²SCAN+rVV10": {"on_each_member's_sign": {"agree": 2, "disagree": 0}, "on_each_pair's_order": {"agree": 1, "disagree": 0}, "mean_difference": 0.315, "mean_absolute_difference_as_percent_of_the_mean_size": 23.0, "mean_absolute_difference_in_changes_between_members_as_percent_of_their_mean_size": 29.3}}}, {"quantity": "the energy of the fastest reaction's top on the full layer, from the reactants, in eV", "methods_and_checks": ["Plane-wave PAW DFT on slabs in the DFT code. Learned potentials proposed the structures, r²SCAN+rVV10 converged them, and any other method is a single point on those. Energies have no zero-point terms. Each member has the fastest of its searched reactions, by transition-state theory at 250 °C and 10 Pa, so the sort can change along the series. A product can fall back until its by-product leaves, or until a further step uses it up, which is assumed to take a second. An H atom that splits off an arriving molecule on a metal is assumed not to return. The layer is one packing in a small periodic cell, on an ideal slab, and a missing molecule repeats in every cell. A real layer has a range of gaps, and boundaries and dirt, and can spread aside to make room. A co-reactant can also change it, as by hydrolysing a silane's remaining ligands. So these numbers don't say whether a real film grows. No barrier in a layer has been checked against a measurement. Forty cases on layers were searched again, from another seed and with twice the effort. In r²SCAN+rVV10, 76 bound states moved by 0.06 eV on average (5% of the binding), and three were lower by 0.2 to 0.9 eV. 126 reactions' tops moved by 0.15 eV (13% of their mean distance from the gas's level): 12 were lower by 0.2 to 1.3 eV, and 14 higher by 0.2 to 1.0. So the fastest rate at 250 °C moved over a hundredfold on 17 of 75 faces. Both searches share their potentials and their rules for sites, and can miss the same path. These are calculated steps on ideal slabs, and no forecast of whether or where a film grows, even where the methods agree. A rule that we built on such steps called 22 of 50 published cases of selective deposition rightly (44%), where always saying “no selectivity” gets 25."], "members": [{"member": "MoCl₅ [molybdenum pentachloride]", "note": "MoCl₅ → MoCl₄* + Cl*.", "r²SCAN+rVV10": -1.18, "rev-vdW-DF2": -0.57, "optB88-vdW": -0.7}, {"member": "MoO₂Cl₂ [dichlorodioxomolybdenum]", "note": "MoO₂Cl₂ → MoOCl₂* + O*. Its top is a constrained structure, and no saddle.", "r²SCAN+rVV10": -0.9, "rev-vdW-DF2": -0.47, "optB88-vdW": -0.56}], "agreement": {"margin": 0.1, "all methods": {"on_each_member's_sign": {"agree": 2, "disagree": 0}, "on_each_pair's_order": {"agree": 0, "disagree": 0, "too_close_to_tell": 1}}, "rev-vdW-DF2 against r²SCAN+rVV10": {"on_each_member's_sign": {"agree": 2, "disagree": 0}, "on_each_pair's_order": {"agree": 0, "disagree": 0, "too_close_to_tell": 1}, "mean_difference": 0.52, "mean_absolute_difference_as_percent_of_the_mean_size": 50.0, "mean_absolute_difference_in_changes_between_members_as_percent_of_their_mean_size": 64.3}, "optB88-vdW against r²SCAN+rVV10": {"on_each_member's_sign": {"agree": 2, "disagree": 0}, "on_each_pair's_order": {"agree": 1, "disagree": 0}, "mean_difference": 0.41, "mean_absolute_difference_as_percent_of_the_mean_size": 39.4, "mean_absolute_difference_in_changes_between_members_as_percent_of_their_mean_size": 50.0}}}, {"quantity": "the whole precursor's adsorption energy on the layer with one molecule missing, in eV", "methods_and_checks": ["Plane-wave PAW DFT on slabs in the DFT code. Learned potentials proposed the structures, r²SCAN+rVV10 converged them, and any other method is a single point on those. Energies have no zero-point terms. Each member has the fastest of its searched reactions, by transition-state theory at 250 °C and 10 Pa, so the sort can change along the series. A product can fall back until its by-product leaves, or until a further step uses it up, which is assumed to take a second. An H atom that splits off an arriving molecule on a metal is assumed not to return. The layer is one packing in a small periodic cell, on an ideal slab, and a missing molecule repeats in every cell. A real layer has a range of gaps, and boundaries and dirt, and can spread aside to make room. A co-reactant can also change it, as by hydrolysing a silane's remaining ligands. So these numbers don't say whether a real film grows. No barrier in a layer has been checked against a measurement. Forty cases on layers were searched again, from another seed and with twice the effort. In r²SCAN+rVV10, 76 bound states moved by 0.06 eV on average (5% of the binding), and three were lower by 0.2 to 0.9 eV. 126 reactions' tops moved by 0.15 eV (13% of their mean distance from the gas's level): 12 were lower by 0.2 to 1.3 eV, and 14 higher by 0.2 to 1.0. So the fastest rate at 250 °C moved over a hundredfold on 17 of 75 faces. Both searches share their potentials and their rules for sites, and can miss the same path. These are calculated steps on ideal slabs, and no forecast of whether or where a film grows, even where the methods agree. A rule that we built on such steps called 22 of 50 published cases of selective deposition rightly (44%), where always saying “no selectivity” gets 25."], "members": [{"member": "MoCl₅ [molybdenum pentachloride]", "r²SCAN+rVV10": -6.32, "rev-vdW-DF2": -5.74, "optB88-vdW": -5.66}, {"member": "MoO₂Cl₂ [dichlorodioxomolybdenum]", "r²SCAN+rVV10": -5.13, "rev-vdW-DF2": -4.65, "optB88-vdW": -4.66}], "agreement": {"margin": 0.1, "all methods": {"on_each_member's_sign": {"agree": 2, "disagree": 0}, "on_each_pair's_order": {"agree": 1, "disagree": 0}}, "rev-vdW-DF2 against r²SCAN+rVV10": {"on_each_member's_sign": {"agree": 2, "disagree": 0}, "on_each_pair's_order": {"agree": 1, "disagree": 0}, "mean_difference": 0.53, "mean_absolute_difference_as_percent_of_the_mean_size": 9.3, "mean_absolute_difference_in_changes_between_members_as_percent_of_their_mean_size": 8.4}, "optB88-vdW against r²SCAN+rVV10": {"on_each_member's_sign": {"agree": 2, "disagree": 0}, "on_each_pair's_order": {"agree": 1, "disagree": 0}, "mean_difference": 0.565, "mean_absolute_difference_as_percent_of_the_mean_size": 9.9, "mean_absolute_difference_in_changes_between_members_as_percent_of_their_mean_size": 16.0}}}]}